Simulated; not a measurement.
{"title": "B dissolved in CuAl₂, between its sites and at its vacancies", "series": ["B in intermetallic compounds, at vacancies", "B in intermetallic compounds, between the sites", "Light impurities in CuAl₂, at Al vacancies", "Light impurities in CuAl₂, at Cu vacancies", "Light impurities in CuAl₂, between the sites"], "method": "Plane-wave PAW DFT in VASP 6.6.1, in a neutral periodic cell of the ideal crystal, of fixed size, with no spin–orbit coupling. The supercells have no spin, though PBEsol tested the guest's main structures for a moment. The learned potentials PET-MAD-S 1.6 and PET-OMat-S 1.0 proposed structures and shaped the optimiser's steps, and give none of the values. r²SCAN relaxed them with quicker settings: a coarse 2×2×2 k-mesh, a smearing of 0.2 eV, a cutoff of 400 eV, and softer PAW datasets, some with fewer semicore shells. Those also gave the guest's force constants, by central differences with the host held still. Its final energies are single points at 500 eV, with the recommended or harder datasets, on a 5×5×5 mesh in the coarse mesh's density (Harris's energy), extrapolated from a smearing of 0.1 eV to none. For those each structure was given any symmetry that it had within 0.1 Å, and stretched to those datasets' lattice, which was relaxed at 800 eV. r²SCAN+rVV10, PBEsol and RPBE gave single points at those structures on the coarse mesh, stretched to each one's own lattice (for r²SCAN+rVV10 only to first order, by the pressure), and take r²SCAN's correction for the mesh and its force constants. Each relaxed its own gases and elements.", "search": "Each potential relaxed the guest from starts all over the crystal and within 2.8 Å of each vacancy, and shook the lowest forms. Forms with a neighbour of another element in the vacancy, and the guest at that neighbour's site, were also sought. r²SCAN screened the unlike low ones by single points, and relaxed the likeliest. A lower form can be missed, and the guest meets no other defect or guest. Twenty random cases were searched again, harder and from another seed but with the same potentials. They gave no lower interstitial, and one trap that was 0.04 eV lower. ", "definitions": "A solution energy is that of putting one guest atom in the crystal, in the lowest form found, and is positive where that costs energy. It's static unless it has the zero-point energies, of the guest and the gas alone. At a vacancy the guest may take the empty site or lie beside it, and the removed atom joins its own pure element (face-centred cubic Al; face-centred cubic Cu), so those energies are lower in a crystal that is poor in that element, and the sites are not for one equilibrium. A binding energy is that gained when an interstitial guest meets a vacancy that is already there. A solubility is the guests per host atom in equilibrium with 1 bar of each named gas, for an ideal gas and guests that don't meet. Above about −2 it only says how far the guest's activity must fall for the solution to be dilute, and any compound that the guest forms with the host would cap it. Values at a temperature count the guest's own harmonic vibrations and its equivalent places, but not the host's vibrations, expansion, melting or changes of phase, which can be worth a decade or two. A relaxation volume is the defect's swelling of the crystal at a fixed shape: the rise in the cell's pressure times its volume, over the bulk modulus for an even scaling of the perfect crystal. A free crystal's can differ much where the crystal is anisotropic or its atoms shift under pressure, and a small one even in sign. The strain energy is roughly what the even swelling would release, and hasn't been taken off.", "known_errors": "We found no sound measurement for this sort of guest and host, so these values are unchecked. In tests, a still finer mesh moved solution and binding energies by up to 0.07 eV (6%) in eight cases, harder datasets at 600 eV by up to 0.04 eV (1%) in six, and a self-consistent density moved five solution energies by up to 0.03 eV (1%). Seventeen metals' vacancies were within 3% of a second program's. The fine mesh's own correction can be 0.6 eV (20 to 60%), so the other methods, which borrow it, aren't wholly independent. The cell's size wasn't tested. Relaxation volumes come from the coarse mesh, and were up to 12% off for five interstitials, and probably about 20% for copper's vacancy, though one doubtful test gave 50%.", "host": {"name": "CuAl₂", "structure": "the θ phase", "space_group": "I4/mcm (140)", "r²SCAN lattice constants, Å": [5.994, 5.994, 4.793], "r²SCAN bulk modulus, under a uniform stretch with no relaxation, GPa": 113, "supercell": "96 sites, about 12 Å or more from their images", "formation energy, eV per atom": {"r²SCAN": -0.16, "r²SCAN+rVV10": -0.15, "PBEsol": -0.17, "RPBE": -0.15}, "r²SCAN mean Bader charges, e": {"Cu": -2.06, "Al": 1.03}}, "forms": {"as an interstitial": {"solution energy, eV": {"from α-rhombohedral B": {"static": {"r²SCAN": 1.11, "r²SCAN+rVV10": 1.11, "PBEsol": 1.15, "RPBE": 0.99}}, "from B₂H₆, leaving H₂": {"static": {"r²SCAN": 1.23, "r²SCAN+rVV10": 1.15, "PBEsol": 1.2, "RPBE": 1.13}, "with zero-point energies": {"r²SCAN": 0.89, "r²SCAN+rVV10": 0.81, "PBEsol": 0.86, "RPBE": 0.8}}}, "agreement": "r²SCAN, r²SCAN+rVV10, PBEsol and RPBE put the static solution energy from α-rhombohedral B from 0.99 to 1.15 eV, a spread of 14% of r²SCAN's value.", "log₁₀ of the solubility in this form": {"under B₂H₆ and H₂": {"100 °C": {"r²SCAN": -8.5, "r²SCAN+rVV10": -7.3, "PBEsol": -8.1, "RPBE": -7.2}, "400 °C": {"r²SCAN": -2.3, "r²SCAN+rVV10": -1.6, "PBEsol": -2.1, "RPBE": -1.6}, "800 °C": {"r²SCAN": 0.7, "r²SCAN+rVV10": 1.1, "PBEsol": 0.8, "RPBE": 1.2}}}, "r²SCAN's lowest form": {"form": "The guest lies 1.42 Å from the nearest site, which is one of Al.", "guest's nearest atoms' distances, Å": {"Al": [2.0, 2.11, 2.11, 2.31, 2.38], "Cu": [2.34, 2.34]}, "guest's Bader charge, e": -2.66, "guest's Bader volume, Å³": 18.6, "quanta of the guest's vibrations, meV": [45, 55, 93], "relaxation volume, Å³": 8.0, "strain energy of the fixed cell, eV": 0.02, "atoms around the guest (x y z from it, Å)": "Al 0.50 -0.50 1.87; Al -1.62 -0.42 -1.27; Al 0.42 1.62 -1.27; Al -1.38 1.38 1.22; Cu 2.27 0.54 0.14; Cu -0.54 -2.27 0.14; Al 1.47 -1.47 -1.14; Al 1.53 2.64 1.35; Al -2.64 -1.53 1.35; Cu 2.46 0.56 -2.32; Cu -0.56 -2.46 -2.32"}}, "at the Al vacancy": {"lone vacancy's formation energy, eV": {"r²SCAN": 1.35, "r²SCAN+rVV10": 1.43, "PBEsol": 1.52, "RPBE": 1.31}, "solution energy, with the making of the vacancy, eV": {"from α-rhombohedral B": {"static": {"r²SCAN": 1.91, "r²SCAN+rVV10": 1.93, "PBEsol": 2.07, "RPBE": 1.96}}, "from B₂H₆, leaving H₂": {"static": {"r²SCAN": 2.04, "r²SCAN+rVV10": 1.97, "PBEsol": 2.12, "RPBE": 2.1}, "with zero-point energies": {"r²SCAN": 1.67, "r²SCAN+rVV10": 1.6, "PBEsol": 1.76, "RPBE": 1.74}}}, "binding energy, eV": {"static": {"r²SCAN": 0.55, "r²SCAN+rVV10": 0.61, "PBEsol": 0.6, "RPBE": 0.34}, "with zero-point energies": {"r²SCAN": 0.57, "r²SCAN+rVV10": 0.63, "PBEsol": 0.62, "RPBE": 0.36}}, "agreement": "r²SCAN, r²SCAN+rVV10, PBEsol and RPBE put the static binding energy from 0.34 to 0.61 eV, a spread of 49% of r²SCAN's value.", "log₁₀ of the vacancies per host atom that would trap half of the guests": {"100 °C": {"r²SCAN": -7.7, "r²SCAN+rVV10": -8.5, "PBEsol": -8.4, "RPBE": -4.9}, "400 °C": {"r²SCAN": -4.4, "r²SCAN+rVV10": -4.8, "PBEsol": -4.7, "RPBE": -2.8}, "800 °C": {"r²SCAN": -2.8, "r²SCAN+rVV10": -3.1, "PBEsol": -3.0, "RPBE": -1.8}}, "in r²SCAN": {"form": "The guest lies 1.25 Å from the nearest site, which is one of Al. Site with no atom of its own within 0.7 Å: Al (1.3 Å from the guest).", "guest's nearest atoms' distances, Å": {"Al": [2.2, 2.2, 2.38, 2.38], "Cu": [2.37, 2.37, 2.37, 2.37]}, "guest's Bader charge, e": -1.97, "guest's Bader volume, Å³": 17.8, "quanta of the guest's vibrations, meV": [40, 52, 52], "relaxation volume, Å³": -4.5, "strain energy of the fixed cell, eV": 0.01, "atoms around the guest (x y z from it, Å)": "Al 0.23 -2.18 0.00; Al 2.18 -0.23 0.00; Cu -1.77 -1.06 1.17; Cu 1.06 1.77 1.17; Cu 1.06 1.77 -1.17; Cu -1.77 -1.06 -1.17; Al 0.22 -0.22 2.36; Al 0.22 -0.22 -2.36"}}, "at the Cu vacancy": {"lone vacancy's formation energy, eV": {"r²SCAN": 1.16, "r²SCAN+rVV10": 1.17, "PBEsol": 1.15, "RPBE": 1.02}, "solution energy, with the making of the vacancy, eV": {"from α-rhombohedral B": {"static": {"r²SCAN": 1.62, "r²SCAN+rVV10": 1.58, "PBEsol": 1.59, "RPBE": 1.56}}, "from B₂H₆, leaving H₂": {"static": {"r²SCAN": 1.74, "r²SCAN+rVV10": 1.61, "PBEsol": 1.64, "RPBE": 1.7}, "with zero-point energies": {"r²SCAN": 1.35, "r²SCAN+rVV10": 1.22, "PBEsol": 1.26, "RPBE": 1.32}}}, "binding energy, eV": {"static": {"r²SCAN": 0.65, "r²SCAN+rVV10": 0.71, "PBEsol": 0.71, "RPBE": 0.45}, "with zero-point energies": {"r²SCAN": 0.7, "r²SCAN+rVV10": 0.76, "PBEsol": 0.76, "RPBE": 0.49}}, "agreement": "r²SCAN, r²SCAN+rVV10, PBEsol and RPBE put the static binding energy from 0.45 to 0.71 eV, a spread of 40% of r²SCAN's value.", "log₁₀ of the vacancies per host atom that would trap half of the guests": {"100 °C": {"r²SCAN": -9.7, "r²SCAN+rVV10": -10.5, "PBEsol": -10.6, "RPBE": -6.9}, "400 °C": {"r²SCAN": -5.7, "r²SCAN+rVV10": -6.1, "PBEsol": -6.1, "RPBE": -4.1}, "800 °C": {"r²SCAN": -3.8, "r²SCAN+rVV10": -4.1, "PBEsol": -4.1, "RPBE": -2.9}}, "in r²SCAN": {"form": "The guest is on a site of Cu, 0.0 Å from its centre.", "guest's nearest atoms' distances, Å": {"Cu": [2.28, 2.28], "Al": [2.52, 2.52, 2.52, 2.52, 2.52, 2.52, 2.52, 2.52]}, "guest's Bader charge, e": -2.13, "guest's Bader volume, Å³": 18.1, "quanta of the guest's vibrations, meV": [28, 28, 41], "relaxation volume, Å³": -7.8, "strain energy of the fixed cell, eV": 0.02, "atoms around the guest (x y z from it, Å)": "Cu 0.00 0.00 2.28; Cu 0.00 0.00 -2.28; Al 0.93 2.03 -1.16; Al 2.03 -0.93 -1.16; Al -2.03 0.93 -1.16; Al -0.93 -2.03 -1.16; Al -0.93 2.03 1.16; Al 0.93 -2.03 1.16; Al 2.03 0.93 1.16; Al -2.03 -0.93 1.16"}}}, "run_times": ["a perfect crystal, relaxed in r²SCAN in VASP, 5 runs (1 to 12 atoms): 50 to 1,471 s each on 32 vCPUs (AMD EPYC, Intel Xeon).", "a perfect crystal, relaxed in PBEsol in VASP, 4 runs (1 to 12 atoms): 27 to 657 s each on 32 vCPUs (AMD EPYC, Intel Xeon).", "a perfect crystal, relaxed in RPBE in VASP, 4 runs (1 to 12 atoms): 27 to 984 s each on 32 vCPUs (AMD EPYC, Intel Xeon).", "a perfect crystal, relaxed in r²SCAN+rVV10 in VASP, 4 runs (1 to 12 atoms): 52 to 1,586 s each on 32 vCPUs (AMD EPYC, Intel Xeon).", "a reference gas, relaxed in r²SCAN in VASP, with its vibrations, 2 runs (2 to 8 atoms): 197 to 926 s each on 16 vCPUs (AMD EPYC).", "a reference gas, relaxed in PBEsol in VASP, with its vibrations, 2 runs (2 to 8 atoms): 195 to 347 s each on 16 vCPUs (AMD EPYC).", "a reference gas, relaxed in RPBE in VASP, with its vibrations, 2 runs (2 to 8 atoms): 90 to 338 s each on 16 vCPUs (AMD EPYC).", "a reference gas, relaxed in r²SCAN+rVV10 in VASP, with its vibrations, 2 runs (2 to 8 atoms): 550 to 2,376 s each on 16 vCPUs (AMD EPYC).", "single points in r²SCAN and r²SCAN+rVV10 in VASP, with Bader charges by critic2, and r²SCAN's levels on the fine mesh, 9 runs (95 to 97 atoms): 1,627 to 3,145 s each on 32 vCPUs (AMD EPYC, Intel Xeon).", "a PBEsol single point in VASP, on the coarse mesh, 9 runs (95 to 97 atoms): 321 to 535 s each on 16 vCPUs (AMD EPYC, Intel Xeon).", "a RPBE single point in VASP, on the coarse mesh, 9 runs (95 to 97 atoms): 392 to 648 s each on 16 vCPUs (AMD EPYC, Intel Xeon).", "a search for forms and paths with the learned potential PET-MAD-S 1.6, which only proposes structures (97 atoms): 863 s on 8 vCPUs (AMD EPYC).", "a search for forms and paths with the learned potential PET-OMat-S 1.0, which only proposes structures (97 atoms): 366 s on 8 vCPUs (AMD EPYC).", "the choice of the next runs, with any further paths from the learned potential PET-MAD-S 1.6, 4 runs: 2 to 3 s each on 4 vCPUs (AMD EPYC).", "a r²SCAN single point in VASP, to screen a proposed structure, 37 runs (95 to 97 atoms): 270 to 966 s each on 16 vCPUs (AMD EPYC, Intel Xeon).", "a r²SCAN relaxation in VASP, with the guest's force constants, 4 runs (96 to 97 atoms): 924 to 3,025 s each on 32 vCPUs (AMD EPYC, Intel Xeon).", "a r²SCAN search for a saddle in VASP, with the guest's force constants and a descent to its ends, 3 runs (97 atoms): 1,483 to 2,332 s each on 32 vCPUs (AMD EPYC, Intel Xeon).", "PBEsol single points in VASP, with and without spin, 4 runs (96 to 97 atoms): 910 to 1,318 s each on 16 vCPUs (AMD EPYC, Intel Xeon).", "a search for single sites' forms with the learned potential PET-MAD-S 1.6, which only proposes structures, 2 runs (95 atoms): 163 to 310 s each on 4 vCPUs (AMD EPYC).", "a search for single sites' forms with the learned potential PET-OMat-S 1.0, which only proposes structures, 2 runs (95 atoms): 153 to 224 s each on 4 vCPUs (AMD EPYC).", "a r²SCAN relaxation in VASP, 2 runs (95 atoms): 719 to 794 s each on 32 vCPUs (AMD EPYC, Intel Xeon).", "a search for the guest's forms at a vacancy with the learned potential PET-MAD-S 1.6, which only proposes structures, 4 runs (96 atoms): 108 to 241 s each on 8 vCPUs (AMD EPYC, Intel Xeon).", "a search for the guest's forms at a vacancy with the learned potential PET-OMat-S 1.0, which only proposes structures, 2 runs (96 atoms): 98 to 105 s each on 8 vCPUs (AMD EPYC)."]}